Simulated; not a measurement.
{"formula": "FrPbSn", "space_group": "P4/nmm", "property": "Bader charges", "method": {"name": "r²SCAN, with Bader's analysis of the density", "program": "our DFT code", "known_error": "In our tests on over 100 crystals, our DFT code's and VASP's mean charges of an element differed by 0.01 e in the median, and by about 0.3 e at most, in perchlorates, where our DFT code's match a calculation with all the electrons."}, "notes": ["A Bader charge is not an oxidation state: in a salt it's usually smaller, and in an alloy it also counts how the atoms share the space.", "Our own script averages the atoms' charges, and gives any maximum of the density on a bond between two like atoms of a non-metal or metalloid to those atoms.", "Electrons between the atoms, as in an electride, count as an atom's unless the density has a maximum there.", "The values leave out spin–orbit coupling.", "The remaining notes are on the crystal's structure and ground state.", "Nearly all the compounds of Fr from which the hull is built are copies of like elements' compounds, so a missing competing phase is likelier than usual."], "values": {"mean_charges_e": {"Fr": 0.67, "Pb": -0.14, "Sn": -0.53}, "mean_basin_volumes_Å3": {"Fr": 49.5, "Pb": 34.6, "Sn": 45.0}}, "structure": {"origin_choice": 2, "cell": {"a": 5.346, "c": 9.115}, "sites": [["Fr", "2c", 0.25, 0.25, 0.3394], ["Pb", "2a", 0.75, 0.25, 0], ["Sn", "2c", 0.25, 0.25, 0.8169]], "relaxed_in": "r²SCAN", "starting_structure": "a guess, made by putting other elements into another crystal's structure, with its cell estimated from like compounds, by learned potentials and a fit to DFT's volumes"}, "ground_state": {"method": "r²SCAN", "program": "our DFT code", "energy_above_hull_meV_per_atom": 31, "magnetic_order": "none"}, "notes_on_the_results": {"notes": ["The remaining notes are on the crystal's structure and ground state.", "Spin–orbit coupling takes the ground state's density of states at the Fermi level from 0.23 to 0.29 per eV per atom."]}, "run_times": {"this_property": ["Our DFT code, r²SCAN single point with Bader charges (6 atoms, 384 k-points): 58 s on 4 vCPUs (Intel Xeon)."]}}